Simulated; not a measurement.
{"material": "Fm-3m ScSe(100) on P4/nmm ThOS(001)", "family": "metals on semiconductors and insulators", "design": {"substrate": "ThOS", "film": "ScSe", "fit": 1}, "method": "One abrupt interface between two stoichiometric slabs in vacuum, at 0 K, with the film strained to the substrate. Indices are on the axes of each space group's standard setting. Each crystal was relaxed beforehand in r²SCAN+rVV10 in VASP. The learned potential PET-MAD ranked its faces and endings, and with D3 chose the arrangement, and but for magnetic metals and some other magnets set the film's thinning and inner displacements and each slab's far face, which DFT holds as they are. r²SCAN+rVV10 in our DFT code (PAW, 480 eV, dipole correction) relaxed up to 6 Å on each side of the interface, and the same atoms of each slab alone, for up to three pairs of endings. The values are those of the pair with the highest work of separation less the cost of its two cuts, which is the potential's less what the bare slabs gain in DFT. Band edges are those of the unstrained bulk crystals in HSE06, plus any spin–orbit shift from r²SCAN in VASP, lined up by the atoms' potentials in each slab's middle, and followed to the interface along any field there.", "check_against_measurements": {"summary": "The barriers were compared with published measurements on 249 pairs, whatever face was measured and with a pair's two barriers related by its measured gap, and were 0.45 eV off for electrons and 0.53 for holes (root mean square), with the largest misses on wide gaps. Their differences between two substrates under one metal beat predicting none, though for electrons only narrowly without the gaps of over 5 eV, but those between two metals on one substrate didn't: they were 0.44 eV off against 0.38, though 70% of those measured at 0.2 eV or more had the right sign. The works were compared with those of 62 pairs, mostly from liquid drops on ceramics or glass and then raised by 28% (the median by which the solid metals' calculated surface energies exceed their liquids' measured surface tensions), and were 0.76 J/m² too high on average, most of all on nitrides, SiC and diamond, and their differences were worse than predicting none (1.04 against 0.54 J/m²). The dipole is unchecked. Where two metals' barriers were calculated to differ by 0.65 eV or more, the measured difference was typically a third of that, so a ranking of metals is the calculation's, and may not hold in real contacts. The 25 electron barriers that were calculated at 0.6 eV or less, with 1.5 eV or more for holes, were 0.5 eV too low on average. About a fifth of the library was added after this comparison: most of its magnets, ordered alloys and semimetals, every crystal of over 24 atoms, and those with Pr, Nd or a noble gas. Eleven electron barriers with those metals, seven of them Cr's, were then 0.77 eV off, or 0.43 without Cr on BN, which was 2.2 eV too low. Three more were stopped unfinished.", "properties": {"electron barrier": {"bar": "missed, with an error in a change of substrate of 0.63 eV, against a bar of 0.40 and 1.31 for predicting no change", "least_change_taken_as_resolved": "0.65 eV"}, "hole barrier": {"bar": "missed, with an error in a change of substrate of 0.80 eV, against a bar of 0.40 and 1.71 for predicting no change", "least_change_taken_as_resolved": "0.8 eV"}}, "failed": {"a barrier's change between two metals on one substrate": "an error of 0.44 eV, against a bar of 0.40 and 0.38 for predicting no change", "work of separation": "an error in a change of 1.04 J/m², against a bar of 0.45 and 0.54 for predicting no change"}}, "known_limit": "Against measurements of liquid metals on crystals with a gap, this method's works of separation did worse than predicting no change. They are those of ideal, clean faces, and can be many times the measured ones, above all on diamond, SiC and nitrides.", "warnings": ["Nothing tests how far the two crystals would react in time, or whether this interface could be grown. Other faces, endings or oxygen contents can give very different values."], "caution": "Some of these results are doubtful; see the notes after them.", "substrate": {"formula": "ThOS", "space_group": "P4/nmm", "lattice_lengths_A": [3.967, 3.967, 6.753], "face": "(001)", "cells_in_the_ending": 1, "outer_planes_before_relaxing": "S, Th at 1.1 Å, O₂ at 2.4 Å", "on_the_relaxed_bare_face": "each element's outermost atom lies at a depth of 0.0 Å for S, 1.2 Å for Th and 2.5 Å for O", "hse06_gap_eV": 1.85, "r2scan_rvv10_gap_without_spin_orbit_coupling_eV": 1.46, "spin_orbit_coupling_included": true, "bare_ionisation_energy_eV": 6.83, "bare_electron_affinity_eV": 4.98}, "film": {"formula": "ScSe", "space_group": "Fm-3m", "lattice_lengths_A": [5.454, 5.454, 5.454], "face": "(100)", "cells_in_the_ending": 1, "outer_planes_before_relaxing": "ScSe, ScSe at 2.7 Å", "on_the_relaxed_bare_face": "each element's outermost atom lies at a depth of 0.0 Å for Se and 0.4 Å for Sc", "note": "The lattice lengths are the unstrained crystal's, and the bare levels the strained film's.", "bare_work_function_eV": 2.92}, "fit": "1 cell of ScSe(100) on 1 of ThOS(001), with [01-1] along [100], in 15.7 Å² and 34 atoms; the film is strained by +2.9% and +2.9% in the plane and −0.7% along its normal", "values": {"electron_barrier_eV": -0.41, "hole_barrier_eV": 2.26, "work_of_separation_J_per_m2": 1.5, "shortest_distance_across_A": 2.54, "interface_dipole_eV": -1.65}, "standard_errors": {"electron_barrier_eV": 0.41, "hole_barrier_eV": 0.41, "interface_dipole_eV": 0.41}, "definitions": {"electron_barrier_eV": "The substrate's conduction edge less the Fermi level.", "hole_barrier_eV": "The Fermi level less the substrate's valence edge.", "work_of_separation_J_per_m2": "The energy to part the interface into two relaxed slabs, with the film still strained.", "shortest_distance_across_A": "The shortest distance between an atom of the substrate and one of the film.", "interface_dipole_eV": "How far joining raises the film's levels against the substrate's, from where a common vacuum level puts them.", "standard_errors": "Rough allowances for tied endings, a field in a slab, charge in r²SCAN's bands or a semimetal's gap on the k-mesh. They aren't statistical, and leave out the method's own error."}, "search": ["the learned potential PET-MAD, with D3's dispersion, relaxed 32 placings, and has a work of separation of 1.59 J/m² for this one", "ThOS ends, before relaxing and in one cell of its face, in S, Th at 1.1 Å, O₂ at 2.4 Å", "ScSe ends, before relaxing and in one cell of its face, in ScSe, ScSe at 2.7 Å"], "other_endings": [], "bonding": "shortest distance across 2.54 Å (Sc–S, the film's atom first); contacts within 1.17 times their covalent radii and 0.7 Å of both atoms' shortest: Sc–S 6.4 per nm² at 2.54 Å, Se–Th 6.4 per nm² at 3.50 Å", "structure": {"cell_A": [[3.967, 0.0, 0.0], [0.0, 3.967, 0.0], [0.0, 0.0, 51.84]], "symbols": "S Th O O Th S S Th O O Th S S Th O O Th S S Th O O Th S Sc Se Sc Se Sc Se Sc Se Sc Se", "substrate_atoms": 24, "positions_from_the_learned_potential_A": [[1.98, 0.0, 6.67], [3.97, 1.98, 7.8], [0.0, 0.0, 9.13], [1.99, 1.98, 9.13], [1.98, 0.0, 10.47], [0.0, 1.98, 11.56], [1.98, 0.0, 13.43], [0.0, 1.98, 14.52], [0.0, 0.0, 15.87], [1.98, 1.98, 15.87], [1.98, 0.0, 17.22], [0.0, 1.98, 18.31], [1.98, 0.0, 20.19], [0.0, 1.98, 21.28], [0.0, 0.0, 22.63], [1.98, 1.98, 22.63], [1.98, 0.0, 23.98], [0.0, 1.98, 25.06], [1.98, 0.0, 26.94], [0.0, 1.98, 27.96], [0.0, 3.97, 29.36], [1.99, 1.98, 29.36], [1.98, 0.0, 30.63], [0.0, 1.98, 31.8], [0.01, 2.0, 44.85], [2.0, 0.01, 45.17], [2.0, 0.02, 42.41], [0.01, 2.0, 42.3], [0.01, 2.0, 39.66], [2.0, 0.02, 39.66], [2.0, 0.0, 36.96], [0.01, 1.99, 36.99], [0.0, 1.99, 34.34], [1.98, 0.01, 34.22]], "relaxed_positions_A": [[1.98, 0.0, 6.67], [3.97, 1.98, 7.8], [0.0, 0.0, 9.13], [1.99, 1.98, 9.13], [1.98, 0.0, 10.47], [0.0, 1.98, 11.56], [1.98, 0.0, 13.43], [0.0, 1.98, 14.52], [0.0, 0.0, 15.87], [1.98, 1.98, 15.87], [1.98, 0.0, 17.22], [0.0, 1.98, 18.31], [1.98, 0.0, 20.19], [0.0, 1.98, 21.28], [0.0, 0.0, 22.63], [1.98, 1.98, 22.63], [1.98, 0.0, 23.98], [0.0, 1.98, 25.06], [1.98, 0.0, 26.94], [0.0, 1.98, 27.97], [0.0, 3.97, 29.38], [1.98, 1.99, 29.38], [1.98, 0.0, 30.68], [0.0, 1.99, 31.81], [0.01, 1.99, 44.86], [1.99, 0.0, 45.17], [1.99, 0.0, 42.41], [0.0, 1.99, 42.3], [0.0, 1.99, 39.66], [1.99, 0.01, 39.66], [1.99, 0.01, 36.94], [0.0, 1.99, 36.99], [0.0, 1.99, 34.35], [1.99, 0.01, 34.18]], "largest_force_eV_per_A": 0.05}, "notes_on_the_results": {"warnings": ["The Fermi level has reached r²SCAN's own conduction band, whose carriers hold it back, so the barriers are less sure. The edges are read just behind the relaxed atoms.", "A negative barrier's size isn't reliable, since the edges were corrected after the charge had settled, and the k-mesh misses the band's extremum. It means that there is little or no barrier, and that the other is about the gap."]}, "run_times": ["structure search with the learned potential PET-MAD and D3 (34 atoms): 85 s on 16 vCPUs (AMD EPYC).", "r²SCAN+rVV10 potentials and edges of a bulk crystal in our DFT code (6 atoms): 9 s on 16 vCPUs (Intel Xeon).", "HSE06 band edges of a bulk crystal in our DFT code (6 atoms): 6 s on 16 vCPUs (AMD EPYC).", "r²SCAN+rVV10 relaxation of a slab in our DFT code, 3 runs (10 to 34 atoms): 31 to 129 s each on 16 vCPUs (Intel Xeon).", "r²SCAN+rVV10 single point of a slab in our DFT code, 3 runs (10 to 34 atoms): 18 to 77 s each on 16 vCPUs (Intel Xeon)."]}